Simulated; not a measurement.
{"series": "Ordered monolayers: R–NH₂ → RNH₂*; bare anatase TiO₂(101); 2.58 molecules per nm²", "what_changes": "the tail", "about": "These values are gathered from the members' own records, and the series may have further members that aren't given here. A pair of members is compared in the methods that have both. The methods disagree on it if two put it in opposite orders, each by more than any stated margin, and it's otherwise too close to tell if one is within that margin. Signs are counted likewise. A percentage is null where the mean size is within the margin. Agreement between methods doesn't show that they're right.", "quantities": [{"quantity": "the energy of the equation, per molecule, in eV", "methods_and_checks": ["Plane-wave PAW DFT in VASP 6.6.1, at 0 K with no vibrations. rev-vdW-DF2 relaxed the structures, and r²SCAN+rVV10, optB88-vdW and BEEF-vdW are single points on those. These calculations missed our marks against measured monolayers, as their changes of work function are off by 69 to 87%, mostly too negative, and their energies are unchecked. A second, harder search of 55 random layers found a packing over 0.1 eV lower for 3 of them, by up to 0.3 eV (16%). It moved their changes of work function, which depend strongly on the packing, by about 0.14 eV (12%) on average, and by up to 1.6 eV."], "members": [{"member": "R = butyl", "rev-vdW-DF2": -1.49, "r²SCAN+rVV10": -1.63, "optB88-vdW": -1.71, "BEEF-vdW": -1.16}, {"member": "R = phenyl", "rev-vdW-DF2": -1.38, "r²SCAN+rVV10": -1.53, "optB88-vdW": -1.61, "BEEF-vdW": -1.07}, {"member": "R = 1H,1H,2H,2H-perfluorodecyl", "rev-vdW-DF2": -1.97, "r²SCAN+rVV10": -2.25, "optB88-vdW": -2.54, "BEEF-vdW": -1.84}, {"member": "R = dodecyl", "rev-vdW-DF2": -2.14, "r²SCAN+rVV10": -2.29, "optB88-vdW": -2.63, "BEEF-vdW": -1.74}, {"member": "R = octadecyl", "rev-vdW-DF2": -2.67, "r²SCAN+rVV10": -2.82, "optB88-vdW": -3.37, "BEEF-vdW": -2.15}], "agreement": {"margin": 0.1, "all methods": {"on_each_member's_sign": {"agree": 5, "disagree": 0}, "on_each_pair's_order": {"agree": 8, "disagree": 0, "too_close_to_tell": 2}}, "r²SCAN+rVV10 against rev-vdW-DF2": {"on_each_member's_sign": {"agree": 5, "disagree": 0}, "on_each_pair's_order": {"agree": 8, "disagree": 0, "too_close_to_tell": 2}, "mean_difference": -0.174, "mean_absolute_difference_as_percent_of_the_mean_size": 9.0, "mean_absolute_difference_in_changes_between_members_as_percent_of_their_mean_size": 8.7}, "optB88-vdW against rev-vdW-DF2": {"on_each_member's_sign": {"agree": 5, "disagree": 0}, "on_each_pair's_order": {"agree": 8, "disagree": 0, "too_close_to_tell": 2}, "mean_difference": -0.442, "mean_absolute_difference_as_percent_of_the_mean_size": 22.9, "mean_absolute_difference_in_changes_between_members_as_percent_of_their_mean_size": 40.2}, "BEEF-vdW against rev-vdW-DF2": {"on_each_member's_sign": {"agree": 5, "disagree": 0}, "on_each_pair's_order": {"agree": 8, "disagree": 0, "too_close_to_tell": 2}, "mean_difference": 0.338, "mean_absolute_difference_as_percent_of_the_mean_size": 17.5, "mean_absolute_difference_in_changes_between_members_as_percent_of_their_mean_size": 26.9}}}, {"quantity": "the change of work function, in eV", "methods_and_checks": ["Plane-wave PAW DFT in VASP 6.6.1, at 0 K with no vibrations. rev-vdW-DF2 relaxed the structures, and r²SCAN+rVV10, optB88-vdW and BEEF-vdW are single points on those. These calculations missed our marks against measured monolayers, as their changes of work function are off by 69 to 87%, mostly too negative, and their energies are unchecked. A second, harder search of 55 random layers found a packing over 0.1 eV lower for 3 of them, by up to 0.3 eV (16%). It moved their changes of work function, which depend strongly on the packing, by about 0.14 eV (12%) on average, and by up to 1.6 eV."], "members": [{"member": "R = butyl", "rev-vdW-DF2": -1.87, "r²SCAN+rVV10": -1.89, "optB88-vdW": -1.87, "BEEF-vdW": -1.86}, {"member": "R = phenyl", "rev-vdW-DF2": -1.48, "r²SCAN+rVV10": -1.5, "optB88-vdW": -1.49, "BEEF-vdW": -1.46}, {"member": "R = 1H,1H,2H,2H-perfluorodecyl", "rev-vdW-DF2": -1.32, "r²SCAN+rVV10": -1.33, "optB88-vdW": -1.32, "BEEF-vdW": -1.31}, {"member": "R = dodecyl", "rev-vdW-DF2": -1.83, "r²SCAN+rVV10": -1.86, "optB88-vdW": -1.84, "BEEF-vdW": -1.83}, {"member": "R = octadecyl", "rev-vdW-DF2": -1.81, "r²SCAN+rVV10": -1.83, "optB88-vdW": -1.81, "BEEF-vdW": -1.8}], "agreement": {"margin": 0.3, "all methods": {"on_each_member's_sign": {"agree": 5, "disagree": 0}, "on_each_pair's_order": {"agree": 6, "disagree": 0, "too_close_to_tell": 4}}, "r²SCAN+rVV10 against rev-vdW-DF2": {"on_each_member's_sign": {"agree": 5, "disagree": 0}, "on_each_pair's_order": {"agree": 6, "disagree": 0, "too_close_to_tell": 4}, "mean_difference": -0.02, "mean_absolute_difference_as_percent_of_the_mean_size": 1.2, "mean_absolute_difference_in_changes_between_members_as_percent_of_their_mean_size": null}, "optB88-vdW against rev-vdW-DF2": {"on_each_member's_sign": {"agree": 5, "disagree": 0}, "on_each_pair's_order": {"agree": 6, "disagree": 0, "too_close_to_tell": 4}, "mean_difference": -0.004, "mean_absolute_difference_as_percent_of_the_mean_size": 0.2, "mean_absolute_difference_in_changes_between_members_as_percent_of_their_mean_size": null}, "BEEF-vdW against rev-vdW-DF2": {"on_each_member's_sign": {"agree": 5, "disagree": 0}, "on_each_pair's_order": {"agree": 6, "disagree": 0, "too_close_to_tell": 4}, "mean_difference": 0.01, "mean_absolute_difference_as_percent_of_the_mean_size": 0.6, "mean_absolute_difference_in_changes_between_members_as_percent_of_their_mean_size": null}}}]}